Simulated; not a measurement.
{"material": "HfRuP", "structure_type": "space group P-62m", "space_group": "P-62m (189)", "method": "Plane-wave PAW DFT, on a perfect, fully ordered crystal. r²SCAN, PBEsol and RPBE each relaxed it at 0 K within its space group, and searched its primitive cell for a lower electronic or magnetic state. Each keeps its own lattice. The main method is r²SCAN, whose lattice and moments any further method takes, with no such search. Spin–orbit coupling is left out unless it's named. The values are thermal means at 295 K over the interpolated bands' Fermi surface, of both spins. ρλ is the resistivity times the mean free path if every state has the same path, and at equal specularity and reflection a lower one usually means that walls and grain boundaries cost less. Its mean is that of the mean conductivity. The ballistic conductance is per area of the named plane. Sheets are counted in the double-zone scheme where the space group sticks bands together. A separate HSE06 run did search for a lower state, and the doubts give its result. These values have no lab check of their own.", "conventional_cell_by_method": {"r²SCAN": {"a_A": 6.3974, "c_A": 3.7801}, "PBEsol": {"a_A": 6.369, "c_A": 3.7532}, "RPBE": {"a_A": 6.4702, "c_A": 3.8105}}, "primitive_cell_in_r²SCAN": {"vectors_A": [[6.3974, 0.0, 0.0], [-3.1987, 5.5403, 0.0], [0.0, 0.0, 3.7801]], "fractional_sites": [["Hf", 0.4164, 0.0, 0.0], ["Hf", 0.0, 0.4164, 0.0], ["Hf", 0.5836, 0.5836, 0.0], ["Ru", 0.7536, 0.0, 0.5], ["Ru", 0.0, 0.7536, 0.5], ["Ru", 0.2464, 0.2464, 0.5], ["P", 0.0, 0.0, 0.0], ["P", 0.3333, 0.6667, 0.5], ["P", 0.6667, 0.3333, 0.5]]}, "doubts": ["Some of these results are doubtful; see the notes after them."], "by_method": {"r²SCAN": {"rho_lambda_1e-16_ohm_m2": {"along a": 33.0, "along c": 7.84, "mean": 15.9}, "ballistic_conductance_1e15_S_m2": {"(0001)": 0.724, "(10-10)": 0.279, "(11-20)": 0.28, "(10-11)": 0.632, "mean over all planes": 0.471}, "area_of_both_spins_per_A2": 19.2, "mean_speed_1e5_m_s": 2.99, "states_per_eV_and_atom": 0.749}, "PBEsol": {"rho_lambda_1e-16_ohm_m2": {"along a": 33.2, "along c": 7.51, "mean": 15.5}, "ballistic_conductance_1e15_S_m2": {"(0001)": 0.755, "(10-10)": 0.282, "(11-20)": 0.281, "(10-11)": 0.654, "mean over all planes": 0.483}, "area_of_both_spins_per_A2": 19.7, "mean_speed_1e5_m_s": 2.94, "states_per_eV_and_atom": 0.75}, "RPBE": {"rho_lambda_1e-16_ohm_m2": {"along a": 35.3, "along c": 7.76, "mean": 16.2}, "ballistic_conductance_1e15_S_m2": {"(0001)": 0.728, "(10-10)": 0.266, "(11-20)": 0.267, "(10-11)": 0.631, "mean over all planes": 0.464}, "area_of_both_spins_per_A2": 18.9, "mean_speed_1e5_m_s": 2.85, "states_per_eV_and_atom": 0.779}, "r²SCAN with spin–orbit coupling": {"rho_lambda_1e-16_ohm_m2": {"along a": 34.2, "along c": 8.1, "mean": 16.5}, "ballistic_conductance_1e15_S_m2": {"(0001)": 0.697, "(10-10)": 0.266, "(11-20)": 0.267, "(10-11)": 0.611, "mean over all planes": 0.455}, "area_of_both_spins_per_A2": 18.5, "mean_speed_1e5_m_s": 2.99, "states_per_eV_and_atom": 0.719}, "LAK": {"rho_lambda_1e-16_ohm_m2": {"along a": 32.6, "along c": 8.07, "mean": 16.2}, "ballistic_conductance_1e15_S_m2": {"(0001)": 0.706, "(10-10)": 0.28, "(11-20)": 0.281, "(10-11)": 0.619, "mean over all planes": 0.463}, "area_of_both_spins_per_A2": 18.9, "mean_speed_1e5_m_s": 3.06, "states_per_eV_and_atom": 0.725}, "TASK": {"rho_lambda_1e-16_ohm_m2": {"along a": 33.8, "along c": 8.24, "mean": 16.6}, "ballistic_conductance_1e15_S_m2": {"(0001)": 0.688, "(10-10)": 0.269, "(11-20)": 0.27, "(10-11)": 0.605, "mean over all planes": 0.451}, "area_of_both_spins_per_A2": 18.4, "mean_speed_1e5_m_s": 3.18, "states_per_eV_and_atom": 0.687}, "HSE06": {"rho_lambda_1e-16_ohm_m2": {"along a": 29.2, "along c": 11.5, "mean": 19.3}, "ballistic_conductance_1e15_S_m2": {"(0001)": 0.527, "(10-10)": 0.285, "(11-20)": 0.285, "(10-11)": 0.474, "mean over all planes": 0.388}, "area_of_both_spins_per_A2": 15.8, "mean_speed_1e5_m_s": 3.6, "states_per_eV_and_atom": 0.523}}, "mean_rho_lambda": {"range_across_methods_as_percent_of_their_mean": 23.0, "over_copper's_in_the_same_functional": {"r²SCAN": 2.42, "PBEsol": 2.38, "RPBE": 2.34, "r²SCAN with spin–orbit coupling": 2.5, "LAK": 2.45, "TASK": 2.53, "HSE06": 2.94}}, "sheets_in_r²SCAN_at_0_K_with_at_least_1_percent_of_the_area": [{"copies": 1, "form": "open", "percent_of_the_area": 34.0, "mean_speed_1e5_m_s": 2.98}, {"copies": 2, "form": "closed, around holes", "percent_of_the_area": 30.0, "mean_speed_1e5_m_s": 2.15}, {"copies": 2, "form": "open", "percent_of_the_area": 23.0, "mean_speed_1e5_m_s": 4.49}, {"copies": 4, "form": "closed, around holes", "percent_of_the_area": 8.0, "mean_speed_1e5_m_s": 1.62}, {"copies": 3, "form": "closed, around electrons", "percent_of_the_area": 4.2, "mean_speed_1e5_m_s": 3.02}], "percent_of_the_projected_states_within_0.1_eV_of_the_Fermi_level_in_r²SCAN": {"Hf s": 1, "Hf p": 1, "Hf d": 41, "Ru s": 1, "Ru p": 2, "Ru d": 43, "P s": 1, "P p": 9, "P d": 1}, "notes_on_the_results": {"doubts": ["In r²SCAN, RPBE and r²SCAN with spin–orbit coupling the program warned that its phonons hadn't converged with their meshes.", "Its lattice has imaginary harmonic phonons at 295 K in r²SCAN and r²SCAN with spin–orbit coupling, of up to 4.7i meV. Whether the real crystal keeps this structure wasn't calculated.", "In HSE06 the program warned of a possible lower state, with a gap or unpaired spins, though true metals can get that warning too. A search of the primitive cell found none."]}, "run_times": ["r²SCAN relaxation of the crystal, with a search for lower electronic states, in the DFT code (9 atoms): 320 s on 32 vCPUs (Intel Xeon).", "PBEsol relaxation of the crystal, with a search for lower electronic states, in the DFT code (9 atoms): 88 s on 32 vCPUs (Intel Xeon).", "RPBE relaxation of the crystal, with a search for lower electronic states, in the DFT code (9 atoms): 98 s on 32 vCPUs (AMD EPYC 9755).", "r²SCAN Fermi surface, in the DFT code (9 atoms): 30 s on 16 vCPUs (AMD EPYC).", "PBEsol Fermi surface, in the DFT code (9 atoms): 29 s on 16 vCPUs (Intel Xeon).", "RPBE Fermi surface, in the DFT code (9 atoms): 10 s on 16 vCPUs (AMD EPYC 9R45).", "r²SCAN with spin–orbit coupling Fermi surface, in the DFT code (9 atoms): 64 s on 16 vCPUs (AMD EPYC).", "LAK Fermi surface, in the DFT code (9 atoms): 33 s on 16 vCPUs (Intel Xeon 6975P-C).", "TASK Fermi surface, in the DFT code (9 atoms): 44 s on 16 vCPUs (Intel Xeon).", "HSE06 Fermi surface, in the DFT code (9 atoms): 179 s on 16 vCPUs (Intel Xeon).", "HSE06 Fermi surface after a search for lower electronic states, in the DFT code (9 atoms): 425 s on 16 vCPUs (AMD EPYC)."]}